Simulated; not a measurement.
{"material": "P2₁/m ZrS₃(001) on R-3c AlF₃(01-12)", "family": "junctions of semiconductors and insulators", "design": {"substrate": "AlF3", "film": "ZrS3", "fit": 1}, "method": "One abrupt interface between two stoichiometric slabs in vacuum, at 0 K, with the film strained to the substrate. Indices are on the axes of each space group's standard setting. Each crystal was relaxed beforehand in r²SCAN+rVV10 in VASP. The learned potential PET-MAD ranked its faces and endings, and with D3 chose the arrangement, and but for magnetic metals and some other magnets set the film's thinning and inner displacements and each slab's far face, which DFT holds as they are. r²SCAN+rVV10 in our DFT code (PAW, 480 eV, dipole correction) relaxed up to 6 Å on each side of the interface, and the same atoms of each slab alone, for up to three pairs of endings. The values are those of the pair with the highest work of separation less the cost of its two cuts, which is the potential's less what the bare slabs gain in DFT. Band edges are those of the unstrained bulk crystals in HSE06, plus any spin–orbit shift from r²SCAN in VASP, lined up by the atoms' potentials in each slab's middle, and followed to the interface along any field there.", "check_against_measurements": {"summary": "The valence offsets were compared with published measurements on 103 pairs, whatever face was measured, and the conduction offsets on 40, many of them derived from measured gaps. They were 0.91 and 0.93 eV off (root mean square). Half of the valence offsets were within 0.38 eV, but 19 missed by over 1 eV, and the worst by 3.9 eV. Sorted afterwards, those with a face that is said to be made neutral by a partly filled plane, or with a warning of a field, did no better than predicting no change, and those with a gap of over 6 eV were about 1.2 eV off. The work and the dipole are unchecked. About a fifth of the library was added after this comparison: most of its magnets, ordered alloys and semimetals, every crystal of over 24 atoms, and those with Pr, Nd or a noble gas.", "properties": {"valence offset": {"bar": "missed, with a mean error in a change of 0.92 eV, against a bar of 0.35 and 1.76 for predicting no change", "least_change_taken_as_resolved": "0.95 eV"}, "conduction offset": {"bar": "missed, with a mean error in a change of 0.70 eV, against a bar of 0.35 and 1.42 for predicting no change", "least_change_taken_as_resolved": "0.95 eV"}}}, "known_limit": "Our DFT code often warns that a k-mesh, which is shifted off Γ, lacks the crystal's symmetry. For 107 bulk crystals with that warning, the HSE06 gaps were within 0.1 eV of VASP's. Its effect on the slabs is untested.", "warnings": ["Nothing tests how far the two crystals would react in time, or whether this interface could be grown. Other faces, endings or oxygen contents can give very different values."], "caution": "Some of these results are doubtful; see the notes after them.", "substrate": {"formula": "AlF3", "space_group": "R-3c", "lattice_lengths_A": [4.795, 4.795, 12.48], "face": "(01-12)", "cells_in_the_ending": 1, "outer_planes_before_relaxing": "F, F₂ at 1.4 Å, Al₂ at 1.7 Å, F₂ at 2.1 Å (the cut goes through a plane of F₂, and leaves it partly filled, with F)", "on_the_relaxed_bare_face": "each element's outermost atom lies at a depth of 0.0 Å for F and 1.6 Å for Al", "hse06_gap_eV": 10.75, "r2scan_rvv10_gap_without_spin_orbit_coupling_eV": 9.22, "spin_orbit_coupling_included": false, "bare_ionisation_energy_eV": 13.56, "bare_electron_affinity_eV": 2.81}, "film": {"formula": "ZrS3", "space_group": "P2_1/m", "lattice_lengths_A": [5.143, 3.637, 9.022], "face": "(001)", "cells_in_the_ending": 1, "outer_planes_before_relaxing": "S₂, Zr at 1.6 Å, S at 2.5 Å", "on_the_relaxed_bare_face": "each element's outermost atom lies at a depth of 0.0 Å for S and 1.6 Å for Zr", "note": "The lattice lengths are the unstrained crystal's, and the bare levels the strained film's.", "hse06_gap_eV": 1.97, "r2scan_rvv10_gap_without_spin_orbit_coupling_eV": 1.43, "spin_orbit_coupling_included": true, "bare_ionisation_energy_eV": 6.55, "bare_electron_affinity_eV": 4.59}, "fit": "4 cells of ZrS₃(001) on 3 of AlF₃(01-12), with [100] along [01-1-1], in 71.9 Å² and 240 atoms; the film is strained by −1.1% and −2.8% in the plane and +1.3% along its normal", "values": {"valence_offset_eV": 7.06, "conduction_offset_eV": -1.72, "work_of_separation_J_per_m2": 0.17, "shortest_distance_across_A": 2.95, "interface_dipole_eV": 0.05, "alignment": "straddling (type I), with the lower conduction edge in ZrS₃ and the higher valence edge in ZrS₃"}, "standard_errors": {}, "definitions": {"valence_offset_eV": "The film's valence edge less the substrate's.", "conduction_offset_eV": "The film's conduction edge less the substrate's.", "work_of_separation_J_per_m2": "The energy to part the interface into two relaxed slabs, with the film still strained.", "shortest_distance_across_A": "The shortest distance between an atom of the substrate and one of the film.", "interface_dipole_eV": "How far joining raises the film's levels against the substrate's, from where a common vacuum level puts them."}, "search": ["the learned potential PET-MAD, with D3's dispersion, relaxed 32 placings, and has a work of separation of 0.21 J/m² for this one", "AlF₃ ends, before relaxing and in one cell of its face, in F, F₂ at 1.4 Å, Al₂ at 1.7 Å, F₂ at 2.1 Å (the cut goes through a plane of F₂, and leaves it partly filled, with F)", "ZrS₃ ends, before relaxing and in one cell of its face, in S₂, Zr at 1.6 Å, S at 2.5 Å"], "other_endings": [], "bonding": "shortest distance across 2.95 Å (S–F, the film's atom first); contacts within 1.17 times their covalent radii and 0.7 Å of both atoms' shortest: none", "structure": {"cell_A": [[0.0, 4.997, 0.0], [-14.385, 0.0, 0.0], [0.0, 0.0, 61.44]], "symbols": "F F F Al Al F F F F F F Al Al F F F F F F Al Al F F F F F F Al Al F F F F F F Al Al F F F F F F Al Al F F F F F F Al Al F F F F F F Al Al F F F F F F Al Al F F F F F F Al Al F F F F F F Al Al F F F F F F Al Al F F F F F F Al Al F F F F F F Al Al F F F F F F Al Al F F F F F F Al Al F F F F F F Al Al F F F F F F Al Al F F F S S Zr S S Zr S S S S Zr S S Zr S S S S Zr S S Zr S S S S Zr S S Zr S S S S Zr S S Zr S S S S Zr S S Zr S S S S Zr S S Zr S S S S Zr S S Zr S S S S Zr S S Zr S S S S Zr S S Zr S S S S Zr S S Zr S S S S Zr S S Zr S S", "substrate_atoms": 144, "positions_from_the_learned_potential_A": [[-5.28, 1.12, 6.9], [-8.07, 2.05, 8.28], [-8.48, 4.5, 8.22], [-4.76, 0.99, 8.48], [-7.2, 3.46, 8.83], [-6.16, 4.88, 8.94], [-5.74, 2.48, 8.99], [-7.74, 3.39, 10.47], [-9.12, 0.88, 10.33], [-5.76, 4.3, 11.77], [-6.24, 1.81, 11.77], [-7.19, 3.29, 12.17], [-4.79, 0.79, 12.09], [-8.63, 2.27, 12.49], [-8.15, 4.77, 12.49], [-5.28, 0.69, 13.87], [-6.71, 3.19, 13.87], [-8.15, 1.61, 15.25], [-8.63, 4.11, 15.25], [-4.8, 0.59, 15.6], [-7.19, 3.09, 15.6], [-6.24, 4.57, 15.95], [-5.75, 2.07, 15.95], [-7.68, 2.99, 17.33], [-9.11, 0.49, 17.33], [-5.75, 3.91, 18.71], [-6.24, 1.41, 18.71], [-7.19, 2.89, 19.06], [-4.8, 0.4, 19.06], [-8.63, 1.88, 19.4], [-8.15, 4.38, 19.4], [-5.28, 0.3, 20.78], [-6.71, 2.8, 20.78], [-8.12, 1.21, 22.17], [-8.62, 3.69, 22.18], [-4.78, 0.19, 22.47], [-7.17, 2.69, 22.55], [-6.21, 4.17, 22.9], [-5.73, 1.67, 22.89], [-7.63, 2.59, 24.34], [-9.0, 0.1, 24.17], [-5.8, 3.59, 25.76], [-6.23, 0.99, 25.71], [-7.22, 2.49, 26.18], [-9.56, 0.01, 25.8], [-8.7, 1.42, 26.39], [-8.29, 3.98, 26.44], [-6.75, 2.38, 27.79], [-0.48, 1.12, 6.9], [-3.28, 2.05, 8.28], [-3.69, 4.5, 8.22], [-14.35, 0.99, 8.48], [-2.4, 3.46, 8.83], [-1.37, 4.88, 8.94], [-0.94, 2.48, 8.99], [-2.94, 3.39, 10.47], [-4.33, 0.88, 10.33], [-0.96, 4.3, 11.77], [-1.44, 1.81, 11.77], [-2.39, 3.29, 12.17], [-14.38, 0.79, 12.09], [-3.84, 2.27, 12.49], [-3.35, 4.77, 12.49], [-0.48, 0.69, 13.87], [-1.91, 3.19, 13.87], [-3.35, 1.61, 15.25], [-3.84, 4.11, 15.25], [-0.0, 0.59, 15.6], [-2.4, 3.09, 15.6], [-1.44, 4.57, 15.95], [-0.96, 2.07, 15.95], [-2.88, 2.99, 17.33], [-4.31, 0.49, 17.33], [-0.96, 3.91, 18.71], [-1.44, 1.41, 18.71], [-2.4, 2.89, 19.06], [-0.0, 0.4, 19.06], [-3.84, 1.88, 19.4], [-3.35, 4.38, 19.4], [-0.48, 0.3, 20.78], [-1.91, 2.8, 20.78], [-3.32, 1.21, 22.17], [-3.82, 3.69, 22.18], [-14.36, 0.19, 22.46], [-2.37, 2.69, 22.54], [-1.41, 4.17, 22.89], [-0.93, 1.67, 22.89], [-2.85, 2.59, 24.32], [-4.23, 0.09, 24.19], [-0.99, 3.59, 25.69], [-1.42, 0.99, 25.67], [-2.41, 2.49, 26.12], [-4.77, 0.01, 25.82], [-3.89, 1.43, 26.39], [-3.47, 3.98, 26.42], [-1.91, 2.4, 27.72], [-10.07, 1.12, 6.9], [-12.87, 2.05, 8.28], [-13.28, 4.5, 8.22], [-9.56, 0.99, 8.48], [-11.99, 3.46, 8.83], [-10.96, 4.88, 8.94], [-10.54, 2.48, 8.99], [-12.53, 3.39, 10.47], [-13.92, 0.88, 10.33], [-10.55, 4.3, 11.77], [-11.03, 1.81, 11.77], [-11.98, 3.29, 12.17], [-9.58, 0.79, 12.09], [-13.43, 2.27, 12.49], [-12.94, 4.77, 12.49], [-10.07, 0.69, 13.87], [-11.5, 3.19, 13.87], [-12.94, 1.61, 15.25], [-13.43, 4.11, 15.25], [-9.59, 0.59, 15.6], [-11.99, 3.09, 15.6], [-11.03, 4.57, 15.95], [-10.55, 2.07, 15.95], [-12.47, 2.99, 17.33], [-13.9, 0.49, 17.33], [-10.55, 3.91, 18.71], [-11.03, 1.41, 18.71], [-11.99, 2.89, 19.06], [-9.59, 0.4, 19.06], [-13.43, 1.88, 19.4], [-12.94, 4.38, 19.4], [-10.07, 0.3, 20.78], [-11.5, 2.8, 20.78], [-12.91, 1.21, 22.15], [-13.41, 3.69, 22.17], [-9.57, 0.19, 22.46], [-11.97, 2.69, 22.54], [-11.0, 4.17, 22.89], [-10.52, 1.66, 22.89], [-12.45, 2.58, 24.32], [-13.79, 0.1, 24.18], [-10.58, 3.58, 25.66], [-11.03, 0.97, 25.65], [-11.99, 2.48, 26.12], [-14.34, 0.01, 25.81], [-13.47, 1.42, 26.4], [-13.06, 3.96, 26.43], [-11.44, 2.39, 27.71], [-6.88, 1.45, 54.54], [-6.88, 3.51, 54.53], [-8.68, 2.48, 52.95], [-8.68, 4.98, 52.0], [-6.88, 2.48, 51.07], [-6.88, 4.98, 50.12], [-8.68, 3.94, 48.55], [-8.68, 1.0, 48.54], [-6.88, 2.59, 45.47], [-6.88, 4.65, 45.46], [-8.68, 3.61, 43.89], [-8.68, 1.11, 42.95], [-6.88, 3.61, 42.0], [-6.88, 1.11, 41.06], [-8.68, 0.07, 39.49], [-8.68, 2.13, 39.47], [-6.88, 3.72, 36.41], [-6.88, 0.79, 36.4], [-8.68, 4.74, 34.82], [-8.67, 2.25, 33.87], [-6.88, 4.75, 32.94], [-6.88, 2.25, 31.97], [-8.68, 1.22, 30.39], [-8.69, 3.28, 30.4], [-10.47, 1.45, 54.54], [-10.48, 3.51, 54.53], [-12.27, 2.48, 52.95], [-12.27, 4.98, 52.0], [-10.47, 2.48, 51.07], [-10.47, 4.98, 50.12], [-12.27, 3.94, 48.55], [-12.27, 1.0, 48.54], [-10.47, 2.59, 45.47], [-10.47, 4.65, 45.46], [-12.27, 3.61, 43.89], [-12.27, 1.11, 42.95], [-10.47, 3.61, 42.0], [-10.47, 1.11, 41.06], [-12.27, 0.07, 39.49], [-12.27, 2.13, 39.47], [-10.47, 3.72, 36.41], [-10.47, 0.79, 36.4], [-12.27, 4.74, 34.82], [-12.26, 2.25, 33.89], [-10.47, 4.75, 32.94], [-10.48, 2.25, 31.98], [-12.28, 1.23, 30.42], [-12.29, 3.29, 30.46], [-14.07, 1.45, 54.54], [-14.07, 3.51, 54.53], [-1.48, 2.48, 52.95], [-1.48, 4.98, 52.0], [-14.07, 2.48, 51.07], [-14.07, 4.98, 50.12], [-1.48, 3.94, 48.55], [-1.48, 1.0, 48.54], [-14.07, 2.59, 45.47], [-14.07, 4.65, 45.46], [-1.48, 3.61, 43.89], [-1.48, 1.11, 42.95], [-14.07, 3.61, 42.0], [-14.07, 1.11, 41.06], [-1.48, 0.07, 39.49], [-1.48, 2.13, 39.47], [-14.07, 3.72, 36.41], [-14.07, 0.79, 36.4], [-1.48, 4.74, 34.82], [-1.49, 2.24, 33.9], [-14.07, 4.75, 32.96], [-14.07, 2.25, 32.02], [-1.47, 1.24, 30.43], [-1.48, 3.3, 30.48], [-3.28, 1.45, 54.54], [-3.29, 3.51, 54.53], [-5.08, 2.48, 52.95], [-5.08, 4.98, 52.0], [-3.28, 2.48, 51.07], [-3.28, 4.98, 50.12], [-5.08, 3.94, 48.55], [-5.08, 1.0, 48.54], [-3.28, 2.59, 45.47], [-3.28, 4.65, 45.46], [-5.08, 3.61, 43.89], [-5.08, 1.11, 42.95], [-3.28, 3.61, 42.0], [-3.28, 1.11, 41.06], [-5.08, 0.07, 39.49], [-5.08, 2.13, 39.47], [-3.28, 3.72, 36.41], [-3.28, 0.79, 36.4], [-5.08, 4.74, 34.82], [-5.09, 2.25, 33.87], [-3.28, 4.75, 32.95], [-3.28, 2.25, 32.0], [-5.07, 1.23, 30.4], [-5.07, 3.29, 30.43]], "relaxed_positions_A": [[-5.28, 1.12, 6.9], [-8.07, 2.05, 8.28], [-8.48, 4.5, 8.22], [-4.76, 0.99, 8.48], [-7.2, 3.46, 8.83], [-6.16, 4.88, 8.94], [-5.74, 2.48, 8.99], [-7.74, 3.39, 10.47], [-9.12, 0.88, 10.33], [-5.76, 4.3, 11.77], [-6.24, 1.81, 11.77], [-7.19, 3.29, 12.17], [-4.79, 0.79, 12.09], [-8.63, 2.27, 12.49], [-8.15, 4.77, 12.49], [-5.28, 0.69, 13.87], [-6.71, 3.19, 13.87], [-8.15, 1.61, 15.25], [-8.63, 4.11, 15.25], [-4.8, 0.59, 15.6], [-7.19, 3.09, 15.6], [-6.24, 4.57, 15.95], [-5.75, 2.07, 15.95], [-7.68, 2.99, 17.33], [-9.11, 0.49, 17.33], [-5.75, 3.91, 18.71], [-6.24, 1.41, 18.71], [-7.19, 2.89, 19.06], [-4.8, 0.4, 19.06], [-8.63, 1.88, 19.4], [-8.15, 4.38, 19.4], [-5.28, 0.3, 20.78], [-6.71, 2.8, 20.78], [-8.13, 1.22, 22.15], [-8.63, 3.7, 22.16], [-4.78, 0.2, 22.48], [-7.18, 2.69, 22.56], [-6.21, 4.18, 22.88], [-5.74, 1.67, 22.88], [-7.64, 2.6, 24.32], [-9.01, 0.1, 24.17], [-5.81, 3.62, 25.72], [-6.22, 1.02, 25.68], [-7.21, 2.5, 26.17], [-9.56, 0.02, 25.81], [-8.69, 1.43, 26.37], [-8.28, 3.98, 26.41], [-6.72, 2.4, 27.76], [-0.48, 1.12, 6.9], [-3.28, 2.05, 8.28], [-3.69, 4.5, 8.22], [-14.35, 0.99, 8.48], [-2.4, 3.46, 8.83], [-1.37, 4.88, 8.94], [-0.94, 2.48, 8.99], [-2.94, 3.39, 10.47], [-4.33, 0.88, 10.33], [-0.96, 4.3, 11.77], [-1.44, 1.81, 11.77], [-2.39, 3.29, 12.17], [-14.38, 0.79, 12.09], [-3.84, 2.27, 12.49], [-3.35, 4.77, 12.49], [-0.48, 0.69, 13.87], [-1.91, 3.19, 13.87], [-3.35, 1.61, 15.25], [-3.84, 4.11, 15.25], [0.0, 0.59, 15.6], [-2.4, 3.09, 15.6], [-1.44, 4.57, 15.95], [-0.96, 2.07, 15.95], [-2.88, 2.99, 17.33], [-4.31, 0.49, 17.33], [-0.96, 3.91, 18.71], [-1.44, 1.41, 18.71], [-2.4, 2.89, 19.06], [0.0, 0.4, 19.06], [-3.84, 1.88, 19.4], [-3.35, 4.38, 19.4], [-0.48, 0.3, 20.78], [-1.91, 2.8, 20.78], [-3.33, 1.21, 22.16], [-3.81, 3.71, 22.16], [-14.36, 0.19, 22.48], [-2.38, 2.69, 22.55], [-1.42, 4.18, 22.87], [-0.94, 1.66, 22.88], [-2.85, 2.6, 24.3], [-4.25, 0.09, 24.19], [-0.99, 3.61, 25.65], [-1.4, 1.02, 25.64], [-2.4, 2.51, 26.12], [-4.77, 0.03, 25.84], [-3.88, 1.44, 26.37], [-3.47, 3.98, 26.39], [-1.87, 2.41, 27.69], [-10.07, 1.12, 6.9], [-12.87, 2.05, 8.28], [-13.28, 4.5, 8.22], [-9.56, 0.99, 8.48], [-11.99, 3.46, 8.83], [-10.96, 4.88, 8.94], [-10.54, 2.48, 8.99], [-12.53, 3.39, 10.47], [-13.92, 0.88, 10.33], [-10.55, 4.3, 11.77], [-11.03, 1.81, 11.77], [-11.98, 3.29, 12.17], [-9.58, 0.79, 12.09], [-13.43, 2.27, 12.49], [-12.94, 4.77, 12.49], [-10.07, 0.69, 13.87], [-11.5, 3.19, 13.87], [-12.94, 1.61, 15.25], [-13.43, 4.11, 15.25], [-9.59, 0.59, 15.6], [-11.99, 3.09, 15.6], [-11.03, 4.57, 15.95], [-10.55, 2.07, 15.95], [-12.47, 2.99, 17.33], [-13.9, 0.49, 17.33], [-10.55, 3.91, 18.71], [-11.03, 1.41, 18.71], [-11.99, 2.89, 19.06], [-9.59, 0.4, 19.06], [-13.43, 1.88, 19.4], [-12.94, 4.38, 19.4], [-10.07, 0.3, 20.78], [-11.5, 2.8, 20.78], [-12.93, 1.21, 22.14], [-13.41, 3.7, 22.15], [-9.57, 0.2, 22.48], [-11.98, 2.69, 22.55], [-11.01, 4.17, 22.87], [-10.53, 1.67, 22.88], [-12.45, 2.59, 24.3], [-13.81, 0.1, 24.17], [-10.6, 3.61, 25.62], [-11.02, 0.99, 25.62], [-11.98, 2.5, 26.13], [-14.34, 0.02, 25.82], [-13.45, 1.42, 26.38], [-13.06, 3.97, 26.4], [-11.4, 2.41, 27.68], [-6.88, 1.44, 54.55], [-6.88, 3.5, 54.54], [-8.68, 2.47, 52.96], [-8.68, 4.97, 52.01], [-6.88, 2.47, 51.08], [-6.88, 4.97, 50.13], [-8.68, 3.93, 48.56], [-8.68, 1.0, 48.54], [-6.88, 2.58, 45.48], [-6.88, 4.64, 45.47], [-8.68, 3.61, 43.89], [-8.68, 1.11, 42.96], [-6.88, 3.6, 42.01], [-6.88, 1.11, 41.07], [-8.68, 0.07, 39.5], [-8.68, 2.13, 39.48], [-6.88, 3.72, 36.42], [-6.88, 0.78, 36.4], [-8.68, 4.74, 34.83], [-8.67, 2.24, 33.87], [-6.88, 4.74, 32.93], [-6.88, 2.24, 31.97], [-8.68, 1.21, 30.38], [-8.69, 3.28, 30.4], [-10.47, 1.44, 54.55], [-10.48, 3.5, 54.54], [-12.27, 2.47, 52.96], [-12.27, 4.97, 52.01], [-10.47, 2.47, 51.08], [-10.47, 4.97, 50.13], [-12.27, 3.93, 48.56], [-12.27, 1.0, 48.54], [-10.47, 2.58, 45.48], [-10.47, 4.64, 45.47], [-12.27, 3.61, 43.89], [-12.27, 1.11, 42.96], [-10.47, 3.6, 42.01], [-10.47, 1.11, 41.07], [-12.27, 0.07, 39.5], [-12.27, 2.13, 39.48], [-10.47, 3.72, 36.42], [-10.47, 0.78, 36.4], [-12.27, 4.74, 34.83], [-12.26, 2.24, 33.9], [-10.47, 4.74, 32.94], [-10.48, 2.24, 31.99], [-12.28, 1.22, 30.41], [-12.29, 3.29, 30.46], [-14.07, 1.44, 54.55], [-14.08, 3.5, 54.54], [-1.48, 2.47, 52.96], [-1.48, 4.97, 52.01], [-14.07, 2.47, 51.08], [-14.07, 4.97, 50.13], [-1.48, 3.93, 48.56], [-1.48, 1.0, 48.54], [-14.07, 2.58, 45.48], [-14.07, 4.64, 45.47], [-1.48, 3.61, 43.89], [-1.48, 1.11, 42.96], [-14.07, 3.6, 42.01], [-14.07, 1.11, 41.07], [-1.48, 0.07, 39.5], [-1.48, 2.13, 39.48], [-14.07, 3.72, 36.42], [-14.07, 0.78, 36.4], [-1.48, 4.74, 34.83], [-1.49, 2.24, 33.9], [-14.07, 4.74, 32.95], [-14.07, 2.24, 32.02], [-1.47, 1.23, 30.42], [-1.47, 3.3, 30.48], [-3.28, 1.44, 54.55], [-3.29, 3.5, 54.54], [-5.08, 2.47, 52.96], [-5.08, 4.97, 52.01], [-3.28, 2.47, 51.08], [-3.28, 4.97, 50.13], [-5.08, 3.93, 48.56], [-5.08, 1.0, 48.54], [-3.28, 2.58, 45.48], [-3.28, 4.64, 45.47], [-5.08, 3.61, 43.89], [-5.08, 1.11, 42.96], [-3.28, 3.6, 42.01], [-3.28, 1.11, 41.07], [-5.08, 0.07, 39.5], [-5.08, 2.13, 39.48], [-3.28, 3.72, 36.42], [-3.28, 0.78, 36.4], [-5.08, 4.74, 34.83], [-5.09, 2.24, 33.88], [-3.28, 4.74, 32.94], [-3.28, 2.24, 32.0], [-5.07, 1.22, 30.38], [-5.06, 3.29, 30.42]], "largest_force_eV_per_A": 0.098}, "notes_on_the_results": {"warnings": ["AlF₃'s bare levels, and so the dipole, are those of its partly filled plane, and may be far from a real surface's. So may the line-up, where the crystals hardly bond."]}, "run_times": ["structure search with the learned potential PET-MAD and D3 (240 atoms): 745 s on 16 vCPUs (AMD EPYC).", "r²SCAN+rVV10 potentials and edges of a bulk crystal in our DFT code, 2 runs (8 atoms): 8 to 9 s each on 16 vCPUs (AMD EPYC).", "HSE06 band edges of a bulk crystal in our DFT code, 2 runs (8 atoms): 9 to 10 s each on 16 vCPUs (AMD EPYC, Intel Xeon).", "r²SCAN+rVV10 relaxation of a slab in our DFT code, 3 runs (96 to 240 atoms): 127 to 1,309 s each on 16 vCPUs (AMD EPYC, Intel Xeon).", "r²SCAN+rVV10 single point of a slab in our DFT code, 3 runs (96 to 240 atoms): 37 to 250 s each on 16 vCPUs (Intel Xeon)."]}